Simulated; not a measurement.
{"formula": "Y9Mg5Pt4", "space_group": "P4/mmm", "property": "Bader charges", "method": {"name": "r²SCAN, with Bader's analysis of the density", "program": "our DFT code", "known_error": "In our tests on over 100 crystals, our DFT code's and VASP's mean charges of an element differed by 0.01 e in the median, and by about 0.3 e at most, in perchlorates, where our DFT code's match a calculation with all the electrons."}, "notes": ["Sites are numbered by element in the order of the structure's list, and are given only where an element's atoms differ by 0.05 e or more.", "A Bader charge is not an oxidation state: in a salt it's usually smaller, and in an alloy it also counts how the atoms share the space.", "Our own script averages the atoms' charges, and gives any maximum of the density on a bond between two like atoms of a non-metal or metalloid to those atoms.", "Electrons between the atoms, as in an electride, count as an atom's unless the density has a maximum there.", "The values leave out spin–orbit coupling."], "structure": {"cell": {"a": 11.009, "c": 3.77}, "sites": [["Y", "1a", 0, 0, 0], ["Y", "4k", 0.3274, 0.3274, 0.5], ["Y", "4m", 0.2782, 0, 0.5], ["Mg", "1c", 0.5, 0.5, 0], ["Mg", "4n", 0.1441, 0.5, 0], ["Pt", "4j", 0.1926, 0.1926, 0]], "relaxed_in": "r²SCAN", "starting_structure": "a guess, made by putting other elements into another crystal's structure, and relaxing or resizing it with learned potentials"}, "values": {"mean_charges_e": {"Y": 1.39, "Mg": -0.3, "Pt": -2.75}, "charges_of_unlike_sites_e": {"Y1": 1.17, "Y2": 1.26, "Y3": 1.58, "Mg1": -1.04, "Mg2": -0.12}, "mean_basin_volumes_Å3": {"Y": 19.4, "Mg": 26.3, "Pt": 37.7}}, "ground_state": {"method": "r²SCAN", "program": "our DFT code", "energy_above_hull_meV_per_atom": 4, "magnetic_order": "none"}, "run_times": {"this_property": ["Our DFT code, r²SCAN single point with Bader charges (18 atoms, 224 k-points): 16 s on 16 vCPUs (AMD EPYC)."]}}